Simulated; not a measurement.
{"series": "Selective deposition: each precursor on a layer of BuSH [butanethiol] on bare W(110)", "what_changes": "the precursor", "about": "These values are gathered from the members' own records, and the series may have further members that aren't given here. A pair of members is compared in the methods that have both. The methods disagree on it if two put it in opposite orders, each by more than any stated margin, and it's otherwise too close to tell if one is within that margin. Signs are counted likewise. A percentage is null where the mean size is within the margin. Agreement between methods doesn't show that they're right.", "quantities": [{"quantity": "the whole precursor's adsorption energy on the full layer, in eV", "methods_and_checks": ["Plane-wave PAW DFT on slabs in the DFT code. Learned potentials proposed the structures, r²SCAN+rVV10 converged them, and any other method is a single point on those. Energies have no zero-point terms. Each member has the fastest of its searched reactions, by transition-state theory at 250 °C and 10 Pa, so the sort can change along the series. A product can fall back until its by-product leaves, or until a further step uses it up, which is assumed to take a second. An H atom that splits off an arriving molecule on a metal is assumed not to return. The layer is one packing in a small periodic cell, on an ideal slab, and a missing molecule repeats in every cell. A real layer has a range of gaps, and boundaries and dirt, and can spread aside to make room. A co-reactant can also change it, as by hydrolysing a silane's remaining ligands. So these numbers don't say whether a real film grows. No barrier in a layer has been checked against a measurement. Forty cases on layers were searched again, from another seed and with twice the effort. In r²SCAN+rVV10, 76 bound states moved by 0.06 eV on average (5% of the binding), and three were lower by 0.2 to 0.9 eV. 126 reactions' tops moved by 0.15 eV (13% of their mean distance from the gas's level): 12 were lower by 0.2 to 1.3 eV, and 14 higher by 0.2 to 1.0. So the fastest rate at 250 °C moved over a hundredfold on 17 of 75 faces. Both searches share their potentials and their rules for sites, and can miss the same path. These are calculated steps on ideal slabs, and no forecast of whether or where a film grows, even where the methods agree. A rule that we built on such steps called 22 of 50 published cases of selective deposition rightly (44%), where always saying “no selectivity” gets 25."], "members": [{"member": "Al(iBu)₃ [triisobutylaluminium]", "r²SCAN+rVV10": -0.54, "rev-vdW-DF2": -0.49, "optB88-vdW": -0.77}, {"member": "AlCl₃ [aluminium trichloride]", "r²SCAN+rVV10": -0.43, "rev-vdW-DF2": -0.36, "optB88-vdW": -0.49}, {"member": "AlEt₃ [triethylaluminium]", "r²SCAN+rVV10": -0.52, "rev-vdW-DF2": -0.47, "optB88-vdW": -0.68}, {"member": "AlMe₃ [trimethylaluminium]", "r²SCAN+rVV10": -0.32, "rev-vdW-DF2": -0.28, "optB88-vdW": -0.42}, {"member": "Hf(OiPr)₄ [tetraisopropoxohafnium]", "r²SCAN+rVV10": -0.72, "rev-vdW-DF2": -0.64, "optB88-vdW": -1.01}, {"member": "HfCl₄ [hafnium tetrachloride]", "r²SCAN+rVV10": -0.31, "rev-vdW-DF2": -0.28, "optB88-vdW": -0.43}, {"member": "HfCp(OMe)₃ [(cyclopentadienyl)trimethoxohafnium]", "r²SCAN+rVV10": -0.45, "rev-vdW-DF2": -0.38, "optB88-vdW": -0.59}, {"member": "HfCp₂Cl₂ [dichlorobis(cyclopentadienyl)hafnium]", "r²SCAN+rVV10": -0.38, "rev-vdW-DF2": -0.34, "optB88-vdW": -0.52}, {"member": "Mo(CO)₆ [hexacarbonylmolybdenum]", "r²SCAN+rVV10": -0.31, "rev-vdW-DF2": -0.27, "optB88-vdW": -0.43}, {"member": "MoCl₅ [molybdenum pentachloride]", "note": "It's held by a transfer of charge, with no bond, and so this depends on its coverage.", "r²SCAN+rVV10": -1.62, "rev-vdW-DF2": -1.31, "optB88-vdW": -1.51}, {"member": "MoCp₂H₂ [bis(cyclopentadienyl)dihydridomolybdenum]", "r²SCAN+rVV10": -0.36, "rev-vdW-DF2": -0.31, "optB88-vdW": -0.5}, {"member": "MoF₆ [molybdenum hexafluoride]", "note": "It's held by a transfer of charge, with no bond, and so this depends on its coverage.", "r²SCAN+rVV10": -1.67, "optB88-vdW": -1.56}, {"member": "MoOF₄ [tetrafluorooxomolybdenum]", "note": "It's held by a transfer of charge, with no bond, and so this depends on its coverage.", "r²SCAN+rVV10": -1.28, "rev-vdW-DF2": -1.05, "optB88-vdW": -1.22}, {"member": "MoO₂(acac)₂ [bis(acetylacetonato)dioxomolybdenum]", "r²SCAN+rVV10": -0.7, "rev-vdW-DF2": -0.6, "optB88-vdW": -0.89}, {"member": "MoO₂Br₂ [dibromodioxomolybdenum]", "note": "It's held by a transfer of charge, with no bond, and so this depends on its coverage.", "r²SCAN+rVV10": -0.79, "rev-vdW-DF2": -0.68, "optB88-vdW": -0.83}, {"member": "MoO₂Cl₂ [dichlorodioxomolybdenum]", "note": "It binds more strongly beyond a barrier to its entry. It's held by a transfer of charge, with no bond, and so this depends on its coverage.", "r²SCAN+rVV10": -0.74, "rev-vdW-DF2": -0.65, "optB88-vdW": -0.8}, {"member": "Ru(tmm)(CO)₃ [tricarbonyl(trimethylenemethane)ruthenium]", "r²SCAN+rVV10": -0.33, "rev-vdW-DF2": -0.26, "optB88-vdW": -0.42}, {"member": "SiH₂(NEt₂)₂ [bis(diethylamino)silane]", "r²SCAN+rVV10": -0.47, "rev-vdW-DF2": -0.41, "optB88-vdW": -0.66}, {"member": "SiH₂I₂ [diiodosilane]", "r²SCAN+rVV10": -0.31, "rev-vdW-DF2": -0.27, "optB88-vdW": -0.41}, {"member": "SiH₃(NSi₂H₆) [trisilylamine]", "r²SCAN+rVV10": -0.29, "rev-vdW-DF2": -0.29, "optB88-vdW": -0.44}, {"member": "SiH₃(NiPr₂) [(diisopropylamino)silane]", "r²SCAN+rVV10": -0.37, "rev-vdW-DF2": -0.35, "optB88-vdW": -0.53}, {"member": "Si₂Cl₆ [hexachlorodisilane]", "r²SCAN+rVV10": -0.33, "rev-vdW-DF2": -0.3, "optB88-vdW": -0.49}, {"member": "TaCl₅ [tantalum pentachloride]", "r²SCAN+rVV10": -0.69, "rev-vdW-DF2": -0.6, "optB88-vdW": -0.79}, {"member": "W(CO)₆ [hexacarbonyltungsten]", "r²SCAN+rVV10": -0.33, "rev-vdW-DF2": -0.28, "optB88-vdW": -0.44}, {"member": "WOCl₄ [tetrachlorooxotungsten]", "note": "It's held by a transfer of charge, with no bond, and so this depends on its coverage.", "r²SCAN+rVV10": -1.33, "rev-vdW-DF2": -1.17, "optB88-vdW": -1.45}, {"member": "ZrCl₄ [zirconium tetrachloride]", "r²SCAN+rVV10": -0.39, "rev-vdW-DF2": -0.36, "optB88-vdW": -0.5}]}, {"quantity": "the energy of the fastest reaction's top on the full layer, from the reactants, in eV"}, {"quantity": "the whole precursor's adsorption energy on the layer with one molecule missing, in eV", "methods_and_checks": ["Plane-wave PAW DFT on slabs in the DFT code. Learned potentials proposed the structures, r²SCAN+rVV10 converged them, and any other method is a single point on those. Energies have no zero-point terms. Each member has the fastest of its searched reactions, by transition-state theory at 250 °C and 10 Pa, so the sort can change along the series. A product can fall back until its by-product leaves, or until a further step uses it up, which is assumed to take a second. An H atom that splits off an arriving molecule on a metal is assumed not to return. The layer is one packing in a small periodic cell, on an ideal slab, and a missing molecule repeats in every cell. A real layer has a range of gaps, and boundaries and dirt, and can spread aside to make room. A co-reactant can also change it, as by hydrolysing a silane's remaining ligands. So these numbers don't say whether a real film grows. No barrier in a layer has been checked against a measurement. Forty cases on layers were searched again, from another seed and with twice the effort. In r²SCAN+rVV10, 76 bound states moved by 0.06 eV on average (5% of the binding), and three were lower by 0.2 to 0.9 eV. 126 reactions' tops moved by 0.15 eV (13% of their mean distance from the gas's level): 12 were lower by 0.2 to 1.3 eV, and 14 higher by 0.2 to 1.0. So the fastest rate at 250 °C moved over a hundredfold on 17 of 75 faces. Both searches share their potentials and their rules for sites, and can miss the same path. These are calculated steps on ideal slabs, and no forecast of whether or where a film grows, even where the methods agree. A rule that we built on such steps called 22 of 50 published cases of selective deposition rightly (44%), where always saying “no selectivity” gets 25."], "members": [{"member": "Al(iBu)₃ [triisobutylaluminium]", "r²SCAN+rVV10": -0.72, "rev-vdW-DF2": -0.65, "optB88-vdW": -1.01}, {"member": "AlCl₃ [aluminium trichloride]", "note": "It binds more strongly beyond a barrier to its entry.", "r²SCAN+rVV10": -0.53, "rev-vdW-DF2": -0.41, "optB88-vdW": -0.57}, {"member": "AlEt₃ [triethylaluminium]", "r²SCAN+rVV10": -0.6, "rev-vdW-DF2": -0.51, "optB88-vdW": -0.74}, {"member": "AlMe₃ [trimethylaluminium]", "r²SCAN+rVV10": -0.43, "rev-vdW-DF2": -0.38, "optB88-vdW": -0.55}, {"member": "Hf(OiPr)₄ [tetraisopropoxohafnium]", "r²SCAN+rVV10": -0.75, "rev-vdW-DF2": -0.65, "optB88-vdW": -1.05}, {"member": "HfCl₄ [hafnium tetrachloride]", "r²SCAN+rVV10": -0.44, "rev-vdW-DF2": -0.37, "optB88-vdW": -0.59}, {"member": "HfCp(OMe)₃ [(cyclopentadienyl)trimethoxohafnium]", "r²SCAN+rVV10": -0.73, "rev-vdW-DF2": -0.64, "optB88-vdW": -0.96}, {"member": "HfCp₂Cl₂ [dichlorobis(cyclopentadienyl)hafnium]", "r²SCAN+rVV10": -0.63, "rev-vdW-DF2": -0.56, "optB88-vdW": -0.84}, {"member": "Mo(CO)₆ [hexacarbonylmolybdenum]", "note": "It binds more strongly beyond a barrier to its entry.", "r²SCAN+rVV10": -0.55, "rev-vdW-DF2": -0.45, "optB88-vdW": -0.72}, {"member": "MoCl₅ [molybdenum pentachloride]", "note": "It binds more strongly beyond a barrier to its entry. It's held by a transfer of charge, with no bond, and so this depends on its coverage.", "r²SCAN+rVV10": -2.2, "rev-vdW-DF2": -1.75, "optB88-vdW": -2.05}, {"member": "MoCp₂H₂ [bis(cyclopentadienyl)dihydridomolybdenum]", "r²SCAN+rVV10": -0.57, "rev-vdW-DF2": -0.46, "optB88-vdW": -0.72}, {"member": "MoF₆ [molybdenum hexafluoride]", "r²SCAN+rVV10": -3.65, "rev-vdW-DF2": -2.58, "optB88-vdW": -2.86}, {"member": "MoOF₄ [tetrafluorooxomolybdenum]", "note": "It binds more strongly beyond a barrier to its entry. It's held by a transfer of charge, with no bond, and so this depends on its coverage.", "r²SCAN+rVV10": -1.77, "rev-vdW-DF2": -1.41, "optB88-vdW": -1.67}, {"member": "MoO₂(acac)₂ [bis(acetylacetonato)dioxomolybdenum]", "r²SCAN+rVV10": -0.92, "rev-vdW-DF2": -0.8, "optB88-vdW": -1.14}, {"member": "MoO₂Br₂ [dibromodioxomolybdenum]", "note": "It binds more strongly beyond a barrier to its entry. It's held by a transfer of charge, with no bond, and so this depends on its coverage.", "r²SCAN+rVV10": -1.11, "rev-vdW-DF2": -0.88, "optB88-vdW": -1.13}, {"member": "MoO₂Cl₂ [dichlorodioxomolybdenum]", "note": "It binds more strongly beyond a barrier to its entry. It's held by a transfer of charge, with no bond, and so this depends on its coverage.", "r²SCAN+rVV10": -1.06, "rev-vdW-DF2": -0.84, "optB88-vdW": -1.07}, {"member": "Ru(tmm)(CO)₃ [tricarbonyl(trimethylenemethane)ruthenium]", "r²SCAN+rVV10": -0.59, "rev-vdW-DF2": -0.47, "optB88-vdW": -0.74}, {"member": "SiH₂(NEt₂)₂ [bis(diethylamino)silane]", "r²SCAN+rVV10": -0.6, "rev-vdW-DF2": -0.55, "optB88-vdW": -0.86}, {"member": "SiH₂I₂ [diiodosilane]", "r²SCAN+rVV10": -0.41, "rev-vdW-DF2": -0.38, "optB88-vdW": -0.56}, {"member": "SiH₃(NSi₂H₆) [trisilylamine]", "r²SCAN+rVV10": -0.4, "rev-vdW-DF2": -0.39, "optB88-vdW": -0.58}, {"member": "SiH₃(NiPr₂) [(diisopropylamino)silane]", "r²SCAN+rVV10": -0.49, "rev-vdW-DF2": -0.46, "optB88-vdW": -0.69}, {"member": "Si₂Cl₆ [hexachlorodisilane]", "r²SCAN+rVV10": -0.56, "rev-vdW-DF2": -0.46, "optB88-vdW": -0.74}, {"member": "TaCl₅ [tantalum pentachloride]", "note": "It binds more strongly beyond a barrier to its entry. It's held by a transfer of charge, with no bond, and so this depends on its coverage.", "r²SCAN+rVV10": -1.0, "rev-vdW-DF2": -0.86, "optB88-vdW": -1.12}, {"member": "W(CO)₆ [hexacarbonyltungsten]", "r²SCAN+rVV10": -0.56, "rev-vdW-DF2": -0.46, "optB88-vdW": -0.73}, {"member": "WOCl₄ [tetrachlorooxotungsten]", "note": "It binds more strongly beyond a barrier to its entry. It's held by a transfer of charge, with no bond, and so this depends on its coverage.", "r²SCAN+rVV10": -1.77, "rev-vdW-DF2": -1.46, "optB88-vdW": -1.75}, {"member": "ZrCl₄ [zirconium tetrachloride]", "note": "It binds more strongly beyond a barrier to its entry.", "r²SCAN+rVV10": -0.52, "rev-vdW-DF2": -0.4, "optB88-vdW": -0.63}]}, {"quantity": "the energy of the fastest reaction's top on the layer with one molecule missing, from the reactants, in eV"}]}